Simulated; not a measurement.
{"formula": "FrTlS4", "space_group": "P1", "property": "Bader charges", "method": {"name": "r²SCAN+rVV10, with Bader's analysis of the density", "program": "our DFT code", "known_error": "In our tests on over 100 crystals, our DFT code's and VASP's mean charges of an element differed by 0.01 e in the median, and by about 0.3 e at most, in perchlorates, where our DFT code's match a calculation with all the electrons."}, "notes": ["Sites are numbered by element in the order of the structure's list, and are given only where an element's atoms differ by 0.05 e or more.", "A Bader charge is not an oxidation state: in a salt it's usually smaller, and in an alloy it also counts how the atoms share the space.", "Our own script averages the atoms' charges, and gives any maximum of the density on a bond between two like atoms of a non-metal or metalloid to those atoms.", "The values leave out spin–orbit coupling.", "The remaining notes are on the crystal's structure and ground state.", "Nearly all the compounds of Fr from which the hull is built are copies of like elements' compounds, so a missing competing phase is likelier than usual.", "The gap in r²SCAN+rVV10 is typically 20 to 30% too narrow, by our tests.", "With spin–orbit coupling a gap in r²SCAN+rVV10 is usually too narrow, so it needn't be nearer the real one than the gap without."], "caution": "The crystal's structure or ground state is in some doubt; see the notes after the results.", "structure": {"cell": {"a": 5.028, "b": 5.548, "c": 6.681, "alpha": 82.13, "beta": 91.33, "gamma": 84.76}, "sites": [["Fr", "1a", 0, 0, 0], ["Tl", "1a", 0.0517, 0.3984, 0.4224], ["S", "1a", 0.4617, 0.4562, 0.8113], ["S", "1a", 0.4367, 0.7777, 0.6071], ["S", "1a", 0.5237, 0.5105, 0.1078], ["S", "1a", 0.8092, 0.8632, 0.5229]], "relaxed_in": "r²SCAN+rVV10", "starting_structure": "a guess, made by putting other elements into another crystal's structure, with its cell estimated from like compounds, by learned potentials and a fit to DFT's volumes"}, "values": {"mean_charges_e": {"Fr": 0.83, "Tl": 0.58, "S": -0.35}, "charges_of_unlike_sites_e": {"S1": -0.18, "S2": -0.13, "S3": -0.57, "S4": -0.53}, "mean_basin_volumes_Å3": {"Fr": 40.9, "Tl": 31.8, "S": 27.8}}, "ground_state": {"method": "r²SCAN+rVV10", "program": "our DFT code", "energy_above_hull_meV_per_atom": 37, "magnetic_order": "none"}, "notes_on_the_results": {"notes": ["The remaining notes are on the crystal's structure and ground state.", "The crystal's relaxation moved far from the starting structure."]}, "run_times": {"this_property": ["Our DFT code, r²SCAN+rVV10 single point with Bader charges (6 atoms, 224 k-points): 22 s on 16 vCPUs (Intel Xeon)."]}}